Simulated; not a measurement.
{"material": "P6₃/mmc Ti₃SiC₂(0001) on Pmc2₁ InGaN₂(100) [wurtzite (11-20)]", "family": "metals on semiconductors and insulators", "design": {"substrate": "InGaN2", "film": "Ti3SiC2", "fit": 1}, "method": "One abrupt interface between two stoichiometric slabs in vacuum, at 0 K, with the film strained to the substrate. Indices are on the axes of each space group's standard setting. Each crystal was relaxed beforehand in r²SCAN+rVV10 in VASP. The learned potential PET-MAD ranked its faces and endings, and with D3 chose the arrangement, and but for magnetic metals and some other magnets set the film's thinning and inner displacements and each slab's far face, which DFT holds as they are. r²SCAN+rVV10 in our DFT code (PAW, 480 eV, dipole correction) relaxed up to 6 Å on each side of the interface, and the same atoms of each slab alone, for up to three pairs of endings. The values are those of the pair with the highest work of separation less the cost of its two cuts, which is the potential's less what the bare slabs gain in DFT. Band edges are those of the unstrained bulk crystals in HSE06, plus any spin–orbit shift from r²SCAN in VASP, lined up by the atoms' potentials in each slab's middle, and followed to the interface along any field there.", "check_against_measurements": {"summary": "The barriers were compared with published measurements on 249 pairs, whatever face was measured and with a pair's two barriers related by its measured gap, and were 0.45 eV off for electrons and 0.53 for holes (root mean square), with the largest misses on wide gaps. Their differences between two substrates under one metal beat predicting none, though for electrons only narrowly without the gaps of over 5 eV, but those between two metals on one substrate didn't: they were 0.44 eV off against 0.38, though 70% of those measured at 0.2 eV or more had the right sign. The works were compared with those of 62 pairs, mostly from liquid drops on ceramics or glass and then raised by 28% (the median by which the solid metals' calculated surface energies exceed their liquids' measured surface tensions), and were 0.76 J/m² too high on average, most of all on nitrides, SiC and diamond, and their differences were worse than predicting none (1.04 against 0.54 J/m²). The dipole is unchecked. Where two metals' barriers were calculated to differ by 0.65 eV or more, the measured difference was typically a third of that, so a ranking of metals is the calculation's, and may not hold in real contacts. The 25 electron barriers that were calculated at 0.6 eV or less, with 1.5 eV or more for holes, were 0.5 eV too low on average. About a fifth of the library was added after this comparison: most of its magnets, ordered alloys and semimetals, every crystal of over 24 atoms, and those with Pr, Nd or a noble gas. Eleven electron barriers with those metals, seven of them Cr's, were then 0.77 eV off, or 0.43 without Cr on BN, which was 2.2 eV too low. Three more were stopped unfinished.", "properties": {"electron barrier": {"bar": "missed, with an error in a change of substrate of 0.63 eV, against a bar of 0.40 and 1.31 for predicting no change", "least_change_taken_as_resolved": "0.65 eV"}, "hole barrier": {"bar": "missed, with an error in a change of substrate of 0.80 eV, against a bar of 0.40 and 1.71 for predicting no change", "least_change_taken_as_resolved": "0.8 eV"}}, "failed": {"a barrier's change between two metals on one substrate": "an error of 0.44 eV, against a bar of 0.40 and 0.38 for predicting no change", "work of separation": "an error in a change of 1.04 J/m², against a bar of 0.45 and 0.54 for predicting no change"}}, "known_limit": "Against measurements of liquid metals on crystals with a gap, this method's works of separation did worse than predicting no change. They are those of ideal, clean faces, and can be many times the measured ones, above all on diamond, SiC and nitrides.", "warnings": ["Under this face, InGaN₂'s ordered cell has planes with unlike shares of In and Ga, where a random alloy's are alike. So its bare levels and the values belong to this ordering and ending, and needn't be the alloy's.", "InGaN₂ is a small ordered cell, which stands for a crystal whose mixed atoms are usually disordered. Its gap and band edges may differ from a random one's by a few tenths of an eV.", "Nothing tests how far the two crystals would react in time, or whether this interface could be grown. Other faces, endings or oxygen contents can give very different values."], "caution": "Some of these results are doubtful; see the notes after them.", "substrate": {"formula": "InGaN2", "space_group": "Pmc2_1", "lattice_lengths_A": [3.341, 5.848, 5.45], "face": "(100)", "cells_in_the_ending": 1, "outer_planes_before_relaxing": "In₂N₂, Ga₂N₂ at 1.7 Å", "on_the_relaxed_bare_face": "each element's outermost atom lies at a depth of 0.0 Å for N, 0.1 Å for In and 1.6 Å for Ga", "hse06_gap_eV": 1.59, "r2scan_rvv10_gap_without_spin_orbit_coupling_eV": 0.82, "spin_orbit_coupling_included": true, "bare_ionisation_energy_eV": 5.53, "bare_electron_affinity_eV": 3.94}, "film": {"formula": "Ti3SiC2", "space_group": "P6_3/mmc", "lattice_lengths_A": [3.066, 3.066, 17.651], "face": "(0001)", "cells_in_the_ending": 1, "outer_planes_before_relaxing": "Ti, C at 1.1 Å, Ti at 2.4 Å", "on_the_relaxed_bare_face": "each element's outermost atom lies at a depth of 0.0 Å for Ti, 1.0 Å for C and 6.8 Å for Si", "note": "The lattice lengths are the unstrained crystal's, and the bare levels the strained film's.", "bare_work_function_eV": 4.84}, "fit": "4 cells of Ti₃SiC₂(0001) on 1 of InGaN₂(100), with [1-100] along [001], in 31.9 Å² and 104 atoms; the film is strained by +2.6% and −4.6% in the plane and +0.7% along its normal", "values": {"electron_barrier_eV": -0.18, "hole_barrier_eV": 1.77, "work_of_separation_J_per_m2": 4.3, "shortest_distance_across_A": 1.95, "interface_dipole_eV": 1.08}, "standard_errors": {"work_of_separation_J_per_m2": 0.08, "electron_barrier_eV": 0.26, "hole_barrier_eV": 0.26, "interface_dipole_eV": 0.47, "shortest_distance_across_A": 0.13}, "definitions": {"electron_barrier_eV": "The substrate's conduction edge less the Fermi level.", "hole_barrier_eV": "The Fermi level less the substrate's valence edge.", "work_of_separation_J_per_m2": "The energy to part the interface into two relaxed slabs, with the film still strained.", "shortest_distance_across_A": "The shortest distance between an atom of the substrate and one of the film.", "interface_dipole_eV": "How far joining raises the film's levels against the substrate's, from where a common vacuum level puts them.", "standard_errors": "Rough allowances for tied endings, a field in a slab, charge in r²SCAN's bands or a semimetal's gap on the k-mesh. They aren't statistical, and leave out the method's own error."}, "search": ["the learned potential PET-MAD, with D3's dispersion, relaxed 64 placings of 4 pairs of endings, and has a work of separation of 4.49 J/m² for this one", "InGaN₂ ends, before relaxing and in one cell of its face, in In₂N₂, Ga₂N₂ at 1.7 Å", "Ti₃SiC₂ ends, before relaxing and in one cell of its face, in Ti, C at 1.1 Å, Ti at 2.4 Å", "InGaN₂'s indices are on its ordered cell's axes, and its (100) is the (11-20) face of its parent wurtzite"], "other_endings": ["in the same DFT with InGaN₂ ending in Ga₂N₂, In₂N₂ at 1.7 Å, which ranks 0.16 J/m² behind: electron barrier −0.51 eV, hole barrier 2.10 eV, dipole +0.23 eV and work of separation 4.15 J/m², with a bare ionisation energy of 6.71 eV for InGaN₂ and Ti–N nearest across (its joined cell's furthest atom, of N, moved 0.32 Å; less sure, for charge in r²SCAN's own bands and a negative barrier)", "in the same DFT with InGaN₂ ending in Ga₂N₂, In₂N₂ at 1.7 Å and Ti₃SiC₂ ending in Si, Ti at 2.0 Å, which ranks 0.73 J/m² behind: electron barrier −0.46 eV, hole barrier 2.05 eV, dipole +0.18 eV and work of separation 3.25 J/m², with a bare ionisation energy of 6.71 eV for InGaN₂, a bare work function of 4.84 eV for Ti₃SiC₂ and Si–N nearest across (its joined cell's furthest atom, of Si, moved 0.62 Å; less sure, for charge in r²SCAN's own bands, a negative barrier and a rearranged bare slab)", "another pair of endings ties with the first, in this ranking or in the potential's alone, so its values could have come first"], "bonding": "shortest distance across 1.95 Å (Ti–N, the film's atom first); contacts within 1.17 times their covalent radii and 0.7 Å of both atoms' shortest: Ti–N 18.8 per nm² at 1.95–1.99 Å", "structure": {"cell_A": [[5.45, 0.0, 0.0], [0.0, 5.848, 0.0], [0.0, 0.0, 53.76]], "symbols": "Ga Ga N N In In N N Ga Ga N N In In N N Ga Ga N N In In N N Ga Ga N N In In N N Ga Ga N N In In N N Ga Ga N N In In N N Ga Ga N N In In N N Si Ti C Ti C Ti Si Ti C Ti C Ti Si Ti C Ti C Ti Si Ti C Ti C Ti Si Ti C Ti C Ti Si Ti C Ti C Ti Si Ti C Ti C Ti Si Ti C Ti C Ti", "substrate_atoms": 56, "positions_from_the_learned_potential_A": [[2.82, 3.64, 7.24], [0.09, 2.21, 7.24], [4.62, 3.78, 6.91], [1.89, 2.07, 6.92], [5.43, 4.88, 8.55], [2.7, 0.97, 8.55], [2.15, 4.76, 8.66], [4.87, 1.09, 8.66], [2.74, 3.85, 10.33], [0.01, 2.0, 10.33], [4.68, 3.78, 10.28], [1.96, 2.07, 10.28], [0.0, 4.84, 11.97], [2.73, 1.01, 11.97], [2.17, 4.77, 11.97], [4.9, 1.08, 11.97], [2.73, 3.86, 13.64], [0.01, 1.99, 13.64], [4.68, 3.76, 13.64], [1.95, 2.09, 13.64], [0.0, 4.84, 15.31], [2.73, 1.01, 15.31], [2.17, 4.77, 15.31], [4.9, 1.08, 15.31], [2.73, 3.86, 16.98], [0.01, 1.99, 16.98], [4.68, 3.76, 16.98], [1.95, 2.09, 16.98], [0.0, 4.84, 18.65], [2.73, 1.01, 18.65], [2.17, 4.77, 18.65], [4.9, 1.08, 18.65], [2.73, 3.86, 20.32], [0.01, 1.99, 20.32], [4.68, 3.76, 20.32], [1.95, 2.09, 20.32], [0.0, 4.84, 21.99], [2.73, 1.01, 21.99], [2.17, 4.77, 21.99], [4.9, 1.08, 21.99], [2.73, 3.86, 23.66], [0.01, 1.99, 23.66], [4.68, 3.76, 23.66], [1.95, 2.09, 23.66], [5.44, 4.83, 25.33], [2.71, 1.02, 25.34], [2.16, 4.78, 25.32], [4.89, 1.07, 25.33], [2.71, 3.89, 27.0], [0.01, 2.01, 26.96], [4.64, 3.74, 27.04], [1.93, 2.11, 27.05], [0.02, 4.98, 28.63], [2.72, 0.78, 28.61], [2.57, 3.6, 29.89], [5.29, 2.19, 29.88], [5.39, 5.1, 46.85], [1.71, 5.09, 44.73], [0.8, 0.7, 43.6], [5.33, 5.09, 42.31], [1.7, 5.09, 41.02], [0.78, 0.7, 39.9], [5.28, 5.09, 37.87], [0.78, 0.7, 35.83], [1.7, 5.09, 34.72], [5.32, 5.09, 33.39], [0.79, 0.7, 32.14], [1.82, 5.02, 30.99], [5.39, 2.17, 46.85], [1.71, 2.17, 44.73], [0.8, 3.63, 43.6], [5.33, 2.17, 42.31], [1.7, 2.17, 41.02], [0.78, 3.63, 39.9], [5.28, 2.17, 37.87], [0.78, 3.63, 35.83], [1.7, 2.16, 34.72], [5.33, 2.17, 33.44], [0.8, 3.65, 32.16], [1.54, 2.27, 30.9], [2.66, 0.71, 46.85], [4.44, 0.7, 44.73], [3.52, 2.16, 43.6], [2.61, 0.7, 42.31], [4.42, 0.7, 41.02], [3.5, 2.17, 39.9], [2.55, 0.7, 37.87], [3.5, 2.17, 35.83], [4.42, 0.7, 34.72], [2.6, 0.71, 33.4], [3.52, 2.14, 32.16], [4.54, 0.77, 30.98], [2.66, 3.64, 46.85], [4.44, 3.63, 44.73], [3.52, 5.09, 43.6], [2.61, 3.63, 42.31], [4.42, 3.63, 41.02], [3.5, 5.09, 39.9], [2.55, 3.63, 37.87], [3.5, 5.09, 35.83], [4.42, 3.63, 34.72], [2.61, 3.62, 33.44], [3.52, 5.1, 32.14], [4.26, 3.52, 30.9]], "relaxed_positions_A": [[2.82, 3.64, 7.24], [0.09, 2.21, 7.24], [4.62, 3.78, 6.91], [1.89, 2.07, 6.92], [5.43, 4.88, 8.55], [2.7, 0.97, 8.55], [2.15, 4.76, 8.66], [4.87, 1.09, 8.66], [2.74, 3.85, 10.33], [0.01, 2.0, 10.33], [4.68, 3.78, 10.28], [1.96, 2.07, 10.28], [0.0, 4.84, 11.97], [2.73, 1.01, 11.97], [2.17, 4.77, 11.97], [4.9, 1.08, 11.97], [2.73, 3.86, 13.64], [0.01, 1.99, 13.64], [4.68, 3.76, 13.64], [1.95, 2.09, 13.64], [0.0, 4.84, 15.31], [2.73, 1.01, 15.31], [2.17, 4.77, 15.31], [4.9, 1.08, 15.31], [2.73, 3.86, 16.98], [0.01, 1.99, 16.98], [4.68, 3.76, 16.98], [1.95, 2.09, 16.98], [0.0, 4.84, 18.65], [2.73, 1.01, 18.65], [2.17, 4.77, 18.65], [4.9, 1.08, 18.65], [2.73, 3.86, 20.32], [0.01, 1.99, 20.32], [4.68, 3.76, 20.32], [1.95, 2.09, 20.32], [0.0, 4.84, 21.99], [2.73, 1.01, 21.99], [2.17, 4.77, 21.99], [4.9, 1.08, 21.99], [2.73, 3.86, 23.66], [0.01, 1.99, 23.66], [4.68, 3.76, 23.66], [1.95, 2.09, 23.66], [5.43, 4.83, 25.35], [2.69, 1.02, 25.37], [2.15, 4.78, 25.28], [4.87, 1.07, 25.32], [2.67, 3.95, 27.04], [0.03, 2.06, 26.87], [4.62, 3.74, 27.04], [1.92, 2.12, 27.08], [0.15, 4.78, 28.68], [2.71, 0.69, 28.62], [2.59, 3.68, 29.97], [5.31, 2.25, 29.91], [5.4, 5.13, 46.9], [1.73, 5.12, 44.78], [0.81, 0.73, 43.66], [5.35, 5.12, 42.37], [1.71, 5.12, 41.08], [0.8, 0.73, 39.96], [5.29, 5.12, 37.93], [0.79, 0.73, 35.89], [1.72, 5.12, 34.78], [5.34, 5.11, 33.45], [0.8, 0.73, 32.19], [1.83, 5.07, 31.1], [5.4, 2.2, 46.9], [1.73, 2.19, 44.78], [0.81, 3.65, 43.66], [5.35, 2.19, 42.37], [1.71, 2.19, 41.08], [0.8, 3.65, 39.96], [5.29, 2.19, 37.93], [0.79, 3.65, 35.89], [1.71, 2.19, 34.76], [5.35, 2.2, 33.48], [0.81, 3.68, 32.22], [1.57, 2.3, 30.93], [2.68, 0.74, 46.9], [4.46, 0.73, 44.78], [3.54, 2.19, 43.66], [2.63, 0.73, 42.37], [4.44, 0.73, 41.08], [3.52, 2.19, 39.96], [2.57, 0.73, 37.93], [3.52, 2.19, 35.89], [4.44, 0.73, 34.77], [2.62, 0.74, 33.45], [3.53, 2.16, 32.2], [4.56, 0.8, 31.0], [2.68, 3.66, 46.9], [4.46, 3.65, 44.78], [3.54, 5.12, 43.66], [2.63, 3.66, 42.37], [4.44, 3.65, 41.08], [3.52, 5.12, 39.96], [2.57, 3.65, 37.93], [3.52, 5.12, 35.89], [4.44, 3.66, 34.76], [2.63, 3.64, 33.5], [3.54, 5.14, 32.2], [4.27, 3.56, 30.98]], "largest_force_eV_per_A": 0.079}, "notes_on_the_results": {"warnings": ["The Fermi level has reached r²SCAN's own conduction band, whose carriers hold it back, so the barriers are less sure. The edges are read just behind the relaxed atoms.", "A negative barrier's size isn't reliable, since the edges were corrected after the charge had settled, and the k-mesh misses the band's extremum. It means that there is little or no barrier, and that the other is about the gap.", "The joined cell has rearranged, moving an atom of N in InGaN₂ by 1.8 Å, and another search could end elsewhere.", "The crystals have begun to react or mix, and the values include that. These atoms have lost at least half of their shortest bonds to their own crystal, and are bonded to the other: 2 In of InGaN₂ (from N to Ti) and 2 N of InGaN₂ (from In to Ti)."]}, "run_times": ["structure search with the learned potential PET-MAD and D3 (104 atoms): 386 s on 16 vCPUs (AMD EPYC).", "r²SCAN+rVV10 potentials and edges of a bulk crystal in our DFT code (8 atoms): 4 s on 16 vCPUs (AMD EPYC).", "HSE06 band edges of a bulk crystal in our DFT code (8 atoms): 22 s on 16 vCPUs (AMD EPYC).", "r²SCAN+rVV10 relaxation of a slab in our DFT code, 7 runs (48 to 104 atoms): 69 to 518 s each on 16 vCPUs (Intel Xeon).", "r²SCAN+rVV10 single point of a slab in our DFT code, 7 runs (48 to 104 atoms): 57 to 604 s each on 16 vCPUs (AMD EPYC, Intel Xeon)."]}